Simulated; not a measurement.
{"series": "The size of Cr on a site of Ge in crystals with a gap, at the charge 0", "what_changes": "the host", "about": "These values are gathered from the members' own records, and the series may have further members that aren't given here. A pair of members is compared in the methods that have both. The methods disagree on it if two put it in opposite orders, each by more than any stated margin, and it's otherwise too close to tell if one is within that margin. Signs are counted likewise. A percentage is null where the mean size is within the margin. Agreement between methods doesn't show that they're right.", "quantities": [{"quantity": "the relaxation volume, in Å³", "methods_and_checks": ["Plane-wave PAW DFT, from supercells' stresses, with each method on its own lattice. Against measurements, and as a share of their mean size, HSE06 missed the volumes of 12 dopants in Si, Ge, GaAs and diamond by 20% on average, the pressure shifts of 16 levels in Si, Ge, GaAs and InP by 19%, and the traceless dipoles of 6 defects in Si and diamond by 26%, with every clear sign right. Most of those levels' shifts are largely the band's own. No other host was checked, and so no oxide or nitride."], "members": [{"member": "germanium", "note": "This volume may depend on the supercell."}, {"member": "rutile GeO2", "HSE06": 0.0, "DD-r²SCAN": 0.4, "r²SCAN": 0.4}]}]}